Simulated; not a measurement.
{"material": "Pm-3m ThRh₃(111) on P6₃/m Si₃N₄(10-10)", "family": "metals on semiconductors and insulators", "design": {"substrate": "Si3N4", "film": "ThRh3", "fit": 1}, "method": "One abrupt interface between two stoichiometric slabs in vacuum, at 0 K, with the film strained to the substrate. Indices are on the axes of each space group's standard setting. Each crystal was relaxed beforehand in r²SCAN+rVV10 in VASP. The learned potential PET-MAD ranked its faces and endings, and with D3 chose the arrangement, and but for magnetic metals and some other magnets set the film's thinning and inner displacements and each slab's far face, which DFT holds as they are. r²SCAN+rVV10 in our DFT code (PAW, 480 eV, dipole correction) relaxed up to 6 Å on each side of the interface, and the same atoms of each slab alone, for up to three pairs of endings. The values are those of the pair with the highest work of separation less the cost of its two cuts, which is the potential's less what the bare slabs gain in DFT. Band edges are those of the unstrained bulk crystals in HSE06, plus any spin–orbit shift from r²SCAN in VASP, lined up by the atoms' potentials in each slab's middle, and followed to the interface along any field there.", "check_against_measurements": {"summary": "The barriers were compared with published measurements on 249 pairs, whatever face was measured and with a pair's two barriers related by its measured gap, and were 0.45 eV off for electrons and 0.53 for holes (root mean square), with the largest misses on wide gaps. Their differences between two substrates under one metal beat predicting none, though for electrons only narrowly without the gaps of over 5 eV, but those between two metals on one substrate didn't: they were 0.44 eV off against 0.38, though 70% of those measured at 0.2 eV or more had the right sign. The works were compared with those of 62 pairs, mostly from liquid drops on ceramics or glass and then raised by 28% (the median by which the solid metals' calculated surface energies exceed their liquids' measured surface tensions), and were 0.76 J/m² too high on average, most of all on nitrides, SiC and diamond, and their differences were worse than predicting none (1.04 against 0.54 J/m²). The dipole is unchecked. Where two metals' barriers were calculated to differ by 0.65 eV or more, the measured difference was typically a third of that, so a ranking of metals is the calculation's, and may not hold in real contacts. The 25 electron barriers that were calculated at 0.6 eV or less, with 1.5 eV or more for holes, were 0.5 eV too low on average. About a fifth of the library was added after this comparison: most of its magnets, ordered alloys and semimetals, every crystal of over 24 atoms, and those with Pr, Nd or a noble gas. Eleven electron barriers with those metals, seven of them Cr's, were then 0.77 eV off, or 0.43 without Cr on BN, which was 2.2 eV too low. Three more were stopped unfinished.", "properties": {"electron barrier": {"bar": "missed, with an error in a change of substrate of 0.63 eV, against a bar of 0.40 and 1.31 for predicting no change", "least_change_taken_as_resolved": "0.65 eV"}, "hole barrier": {"bar": "missed, with an error in a change of substrate of 0.80 eV, against a bar of 0.40 and 1.71 for predicting no change", "least_change_taken_as_resolved": "0.8 eV"}}, "failed": {"a barrier's change between two metals on one substrate": "an error of 0.44 eV, against a bar of 0.40 and 0.38 for predicting no change", "work of separation": "an error in a change of 1.04 J/m², against a bar of 0.45 and 0.54 for predicting no change"}}, "known_limit": "Against measurements of liquid metals on crystals with a gap, this method's works of separation did worse than predicting no change. They are those of ideal, clean faces, and can be many times the measured ones, above all on diamond, SiC and nitrides.", "warnings": ["Nothing tests how far the two crystals would react in time, or whether this interface could be grown. Other faces, endings or oxygen contents can give very different values."], "caution": "Some of these results are doubtful; see the notes after them.", "substrate": {"formula": "Si3N4", "space_group": "P6_3/m", "lattice_lengths_A": [7.597, 7.597, 2.903], "face": "(10-10)", "cells_in_the_ending": 1, "outer_planes_before_relaxing": "Si, N₃ at 0.6 Å, Si at 1.1 Å, Si at 1.5 Å", "on_the_relaxed_bare_face": "each element's outermost atom lies at a depth of 0.0 Å for N and 0.1 Å for Si", "hse06_gap_eV": 5.79, "r2scan_rvv10_gap_without_spin_orbit_coupling_eV": 4.97, "spin_orbit_coupling_included": false, "bare_ionisation_energy_eV": 7.53, "bare_electron_affinity_eV": 1.74}, "film": {"formula": "ThRh3", "space_group": "Pm-3m", "lattice_lengths_A": [4.095, 4.095, 4.095], "face": "(111)", "cells_in_the_ending": 1, "outer_planes_before_relaxing": "ThRh₃, ThRh₃ at 2.4 Å", "on_the_relaxed_bare_face": "each element's outermost atom lies at a depth of 0.0 Å for Th and 0.1 Å for Rh", "note": "The lattice lengths are the unstrained crystal's, and the bare levels the strained film's.", "bare_work_function_eV": 3.93}, "fit": "3 cells of ThRh₃(111) on 4 of Si₃N₄(10-10), with [10-1] along [0001], in 88.2 Å² and 228 atoms; the film is strained by +1.0% and +0.2% in the plane and −0.4% along its normal", "values": {"electron_barrier_eV": 3.84, "hole_barrier_eV": 1.95, "work_of_separation_J_per_m2": 2.9, "shortest_distance_across_A": 2.1, "interface_dipole_eV": -1.65}, "standard_errors": {}, "definitions": {"electron_barrier_eV": "The substrate's conduction edge less the Fermi level.", "hole_barrier_eV": "The Fermi level less the substrate's valence edge.", "work_of_separation_J_per_m2": "The energy to part the interface into two relaxed slabs, with the film still strained.", "shortest_distance_across_A": "The shortest distance between an atom of the substrate and one of the film.", "interface_dipole_eV": "How far joining raises the film's levels against the substrate's, from where a common vacuum level puts them."}, "search": ["the learned potential PET-MAD, with D3's dispersion, relaxed 32 placings, and has a work of separation of 3.05 J/m² for this one", "Si₃N₄ ends, before relaxing and in one cell of its face, in Si, N₃ at 0.6 Å, Si at 1.1 Å, Si at 1.5 Å", "ThRh₃ ends, before relaxing and in one cell of its face, in ThRh₃, ThRh₃ at 2.4 Å"], "other_endings": [], "bonding": "shortest distance across 2.10 Å (Rh–N, the film's atom first); contacts within 1.17 times their covalent radii and 0.7 Å of both atoms' shortest: Rh–N 5.7 per nm² at 2.10–2.49 Å, Rh–Si 9.1 per nm² at 2.34–2.63 Å, Th–N 4.5 per nm² at 2.36–2.82 Å, Th–Si 2.3 per nm² at 2.82–2.93 Å", "structure": {"cell_A": [[-5.805, 0.0, 0.0], [-2.903, -15.194, 0.0], [0.0, 0.0, 43.2]], "symbols": "Si N N N Si Si N N Si Si N N N Si Si N N N Si Si N N Si Si N N N Si Si N N N Si Si N N Si Si N N N Si Si N N N Si Si N N Si Si N N N Si Si N N N Si Si N N Si Si N N N Si Si N N N Si Si N N Si Si N N N Si Si N N N Si Si N N Si Si N N N Si Si N N N Si Si N N Si Si N N N Si Si N N N Si Si N N Si Si N N N Si Si N N N Si Si N N Si Si N N N Si Si N N N Si Si N N Si Si N N N Si Si N N N Si Si N N Si Si N N N Si Th Rh Rh Rh Th Rh Rh Rh Th Rh Rh Rh Th Rh Rh Rh Th Rh Rh Rh Th Rh Rh Rh Th Rh Rh Rh Th Rh Rh Rh Th Rh Rh Rh Th Rh Rh Rh Th Rh Rh Rh Th Rh Rh Rh Th Rh Rh Rh Th Rh Rh Rh Th Rh Rh Rh", "substrate_atoms": 168, "positions_from_the_learned_potential_A": [[-5.08, -0.23, 7.13], [-3.63, -3.8, 6.96], [-3.63, -1.03, 7.07], [-5.08, -6.21, 7.26], [-3.63, -5.27, 7.66], [-3.63, -2.59, 8.03], [-5.08, -2.32, 8.98], [-3.63, -5.25, 9.42], [-5.08, -5.19, 10.36], [-5.08, -2.2, 10.72], [-3.63, -1.36, 11.16], [-5.08, -6.58, 11.38], [-5.08, -3.79, 11.38], [-3.63, -7.38, 11.87], [-5.08, -4.01, 13.11], [-3.63, -0.0, 13.59], [-3.63, -4.82, 13.61], [-5.08, -2.43, 13.81], [-3.63, -1.59, 14.26], [-3.63, -6.22, 14.63], [-5.08, -6.19, 15.58], [-3.63, -1.41, 15.98], [-5.08, -1.38, 16.93], [-5.08, -6.0, 17.3], [-3.63, -5.17, 17.75], [-5.08, -2.78, 17.95], [-5.08, -7.6, 17.97], [-3.63, -3.58, 18.45], [-5.08, -0.22, 19.69], [-3.61, -3.79, 20.15], [-3.62, -1.02, 20.2], [-5.09, -6.22, 20.37], [-3.63, -5.39, 20.79], [-3.59, -2.43, 21.2], [-5.03, -2.41, 22.14], [-3.64, -5.19, 22.5], [-5.11, -5.2, 23.41], [-4.99, -2.44, 23.86], [-3.55, -1.58, 24.44], [-5.13, -6.73, 24.24], [-5.06, -3.97, 24.55], [-3.74, -7.48, 24.96], [-2.18, -0.23, 7.13], [-6.53, -3.8, 6.96], [-0.73, -1.03, 7.07], [-2.18, -6.21, 7.26], [-6.53, -5.27, 7.66], [-0.73, -2.59, 8.03], [-2.18, -2.32, 8.98], [-6.53, -5.25, 9.42], [-2.18, -5.19, 10.36], [-2.18, -2.2, 10.72], [-0.73, -1.36, 11.16], [-2.18, -6.58, 11.38], [-2.18, -3.79, 11.38], [-6.53, -7.38, 11.87], [-2.18, -4.01, 13.11], [-0.73, -0.0, 13.59], [-6.53, -4.82, 13.61], [-2.18, -2.43, 13.81], [-0.73, -1.59, 14.26], [-6.53, -6.22, 14.63], [-2.18, -6.19, 15.58], [-0.73, -1.41, 15.98], [-2.18, -1.38, 16.93], [-2.18, -6.0, 17.3], [-6.53, -5.17, 17.75], [-2.18, -2.78, 17.95], [-2.18, -7.6, 17.97], [-0.73, -3.58, 18.45], [-2.18, -0.22, 19.69], [-6.52, -3.79, 20.16], [-0.72, -1.02, 20.21], [-2.19, -6.22, 20.35], [-6.55, -5.39, 20.8], [-0.7, -2.43, 21.22], [-2.15, -2.43, 22.18], [-6.58, -5.2, 22.51], [-2.22, -5.19, 23.48], [-2.13, -2.45, 23.93], [-0.64, -1.64, 24.3], [-2.28, -6.72, 24.3], [-2.2, -3.97, 24.66], [-6.6, -7.39, 24.83], [-5.08, -7.83, 7.13], [-3.63, -11.4, 6.96], [-3.63, -8.63, 7.07], [-5.08, -13.8, 7.26], [-3.63, -12.86, 7.66], [-3.63, -10.19, 8.03], [-5.08, -9.92, 8.98], [-3.63, -12.85, 9.42], [-5.08, -12.78, 10.36], [-5.08, -9.79, 10.72], [-3.63, -8.96, 11.16], [-5.08, -14.18, 11.38], [-5.08, -11.39, 11.38], [-3.63, -14.98, 11.87], [-5.08, -11.61, 13.11], [-3.63, -7.6, 13.59], [-3.63, -12.42, 13.61], [-5.08, -10.03, 13.81], [-3.63, -9.19, 14.26], [-3.63, -13.82, 14.63], [-5.08, -13.79, 15.58], [-3.63, -9.0, 15.98], [-5.08, -8.97, 16.93], [-5.08, -13.6, 17.3], [-3.63, -12.77, 17.75], [-5.08, -10.37, 17.95], [-5.08, -15.19, 17.97], [-3.63, -11.18, 18.45], [-5.08, -7.81, 19.69], [-3.64, -11.38, 20.17], [-3.63, -8.61, 20.21], [-5.07, -13.82, 20.36], [-3.62, -12.98, 20.82], [-3.66, -10.02, 21.24], [-5.11, -9.98, 22.21], [-3.61, -12.8, 22.53], [-5.06, -12.81, 23.49], [-5.16, -10.0, 23.96], [-3.71, -9.16, 24.47], [-4.96, -14.36, 24.35], [-5.19, -11.55, 24.6], [-0.58, -0.0, 24.65], [-2.18, -7.83, 7.13], [-6.53, -11.4, 6.96], [-6.53, -8.63, 7.07], [-7.98, -13.8, 7.26], [-6.53, -12.86, 7.66], [-6.53, -10.19, 8.03], [-2.18, -9.92, 8.98], [-6.53, -12.85, 9.42], [-7.98, -12.78, 10.36], [-2.18, -9.79, 10.72], [-6.53, -8.96, 11.16], [-7.98, -14.18, 11.38], [-2.18, -11.39, 11.38], [-6.53, -14.98, 11.87], [-7.98, -11.61, 13.11], [-6.53, -7.6, 13.59], [-6.53, -12.42, 13.61], [-2.18, -10.03, 13.81], [-6.53, -9.19, 14.26], [-6.53, -13.82, 14.63], [-7.98, -13.79, 15.58], [-6.53, -9.0, 15.98], [-2.18, -8.97, 16.93], [-7.98, -13.6, 17.3], [-6.53, -12.77, 17.75], [-2.18, -10.37, 17.95], [-7.98, -15.19, 17.97], [-6.53, -11.18, 18.45], [-2.18, -7.81, 19.69], [-6.54, -11.38, 20.17], [-6.54, -8.61, 20.21], [-7.97, -13.82, 20.37], [-6.52, -12.98, 20.81], [-6.56, -10.01, 21.24], [-2.21, -9.98, 22.2], [-6.49, -12.8, 22.52], [-7.95, -12.8, 23.47], [-2.26, -10.0, 23.94], [-6.62, -9.11, 24.47], [-7.87, -14.38, 24.19], [-2.27, -11.55, 24.61], [-6.45, -15.09, 24.97], [-4.07, -10.74, 36.24], [-2.57, -13.24, 36.09], [-6.97, -10.79, 36.09], [-5.55, -13.26, 36.09], [-4.06, -14.13, 33.86], [-5.5, -11.58, 33.84], [-6.97, -14.15, 33.84], [-2.64, -11.58, 33.84], [-6.97, -12.44, 31.51], [-2.61, -9.9, 31.52], [-4.06, -12.44, 31.51], [-5.52, -9.91, 31.51], [-4.03, -10.74, 29.2], [-2.66, -13.24, 29.25], [-6.94, -10.82, 29.22], [-5.56, -13.27, 29.25], [-4.19, -13.92, 27.09], [-5.48, -11.64, 26.67], [-3.92, -9.12, 26.77], [-2.42, -11.68, 26.7], [-1.16, -5.68, 36.24], [-5.47, -8.18, 36.09], [-4.06, -5.73, 36.09], [-2.65, -8.19, 36.09], [-6.97, -9.06, 33.86], [-2.59, -6.51, 33.84], [-4.07, -9.09, 33.84], [-5.54, -6.51, 33.84], [-4.06, -7.37, 31.51], [-5.52, -4.84, 31.52], [-6.97, -7.37, 31.51], [-2.61, -4.84, 31.51], [-1.11, -5.64, 29.13], [-5.45, -8.21, 29.16], [-4.02, -5.67, 29.08], [-2.58, -8.19, 29.17], [-6.88, -9.28, 27.08], [-2.44, -6.67, 26.74], [-1.19, -3.9, 26.71], [-5.35, -6.74, 26.76], [-4.07, -0.62, 36.24], [-2.57, -3.11, 36.09], [-1.16, -0.66, 36.09], [-5.55, -3.13, 36.09], [-4.06, -4.0, 33.86], [-5.5, -1.45, 33.84], [-1.16, -4.02, 33.84], [-2.64, -1.45, 33.84], [-1.16, -2.31, 31.51], [-5.52, -14.97, 31.52], [-4.06, -2.31, 31.51], [-8.42, -14.97, 31.51], [-4.14, -0.68, 29.17], [-2.61, -3.2, 29.1], [-1.23, -0.65, 29.13], [-5.52, -3.19, 29.03], [-3.98, -4.05, 26.66], [-5.97, -1.27, 26.62], [-7.05, -14.08, 26.97], [-2.83, -1.43, 26.83]], "relaxed_positions_A": [[-5.08, -0.23, 7.13], [-3.63, -3.8, 6.96], [-3.63, -1.03, 7.07], [-5.08, -6.21, 7.26], [-3.63, -5.27, 7.66], [-3.63, -2.59, 8.03], [-5.08, -2.32, 8.98], [-3.63, -5.25, 9.42], [-5.08, -5.19, 10.36], [-5.08, -2.2, 10.72], [-3.63, -1.36, 11.16], [-5.08, -6.58, 11.38], [-5.08, -3.79, 11.38], [-3.63, -7.38, 11.87], [-5.08, -4.01, 13.11], [-3.63, 0.0, 13.59], [-3.63, -4.82, 13.61], [-5.08, -2.43, 13.81], [-3.63, -1.59, 14.26], [-3.63, -6.22, 14.63], [-5.08, -6.19, 15.58], [-3.63, -1.41, 15.98], [-5.08, -1.38, 16.93], [-5.08, -6.0, 17.3], [-3.63, -5.17, 17.75], [-5.08, -2.78, 17.95], [-5.08, -7.6, 17.97], [-3.63, -3.58, 18.45], [-5.08, -0.22, 19.69], [-3.62, -3.81, 20.14], [-3.62, -1.03, 20.18], [-5.09, -6.22, 20.37], [-3.63, -5.39, 20.8], [-3.61, -2.44, 21.17], [-5.04, -2.43, 22.1], [-3.63, -5.18, 22.51], [-5.1, -5.18, 23.42], [-5.02, -2.39, 23.82], [-3.59, -1.54, 24.38], [-5.1, -6.69, 24.26], [-5.07, -3.91, 24.54], [-3.71, -7.43, 25.01], [-2.18, -0.23, 7.13], [-6.53, -3.8, 6.96], [-0.73, -1.03, 7.07], [-2.18, -6.21, 7.26], [-6.53, -5.27, 7.66], [-0.73, -2.59, 8.03], [-2.18, -2.32, 8.98], [-6.53, -5.25, 9.42], [-2.18, -5.19, 10.36], [-2.18, -2.2, 10.72], [-0.73, -1.36, 11.16], [-2.18, -6.58, 11.38], [-2.18, -3.79, 11.38], [-6.53, -7.38, 11.87], [-2.18, -4.01, 13.11], [-0.73, 0.0, 13.59], [-6.53, -4.82, 13.61], [-2.18, -2.43, 13.81], [-0.73, -1.59, 14.26], [-6.53, -6.22, 14.63], [-2.18, -6.19, 15.58], [-0.73, -1.41, 15.98], [-2.18, -1.38, 16.93], [-2.18, -6.0, 17.3], [-6.53, -5.17, 17.75], [-2.18, -2.78, 17.95], [-2.18, -7.6, 17.97], [-0.73, -3.58, 18.45], [-2.18, -0.22, 19.69], [-6.53, -3.8, 20.15], [-0.73, -1.02, 20.19], [-2.18, -6.22, 20.35], [-6.55, -5.39, 20.81], [-0.72, -2.43, 21.2], [-2.18, -2.45, 22.14], [-6.57, -5.2, 22.52], [-2.21, -5.16, 23.49], [-2.17, -2.4, 23.88], [-0.69, -1.59, 24.16], [-2.25, -6.68, 24.34], [-2.21, -3.92, 24.66], [-6.57, -7.34, 24.92], [-5.08, -7.83, 7.13], [-3.63, -11.4, 6.96], [-3.63, -8.63, 7.07], [-5.08, -13.8, 7.26], [-3.63, -12.86, 7.66], [-3.63, -10.19, 8.03], [-5.08, -9.92, 8.98], [-3.63, -12.85, 9.42], [-5.08, -12.78, 10.36], [-5.08, -9.79, 10.72], [-3.63, -8.96, 11.16], [-5.08, -14.18, 11.38], [-5.08, -11.39, 11.38], [-3.63, -14.98, 11.87], [-5.08, -11.61, 13.11], [-3.63, -7.6, 13.59], [-3.63, -12.42, 13.61], [-5.08, -10.03, 13.81], [-3.63, -9.19, 14.26], [-3.63, -13.82, 14.63], [-5.08, -13.79, 15.58], [-3.63, -9.0, 15.98], [-5.08, -8.97, 16.93], [-5.08, -13.6, 17.3], [-3.63, -12.77, 17.75], [-5.08, -10.37, 17.95], [-5.08, -15.19, 17.97], [-3.63, -11.18, 18.45], [-5.08, -7.81, 19.69], [-3.64, -11.38, 20.18], [-3.63, -8.62, 20.2], [-5.07, -13.82, 20.37], [-3.62, -12.99, 20.85], [-3.65, -10.01, 21.25], [-5.1, -9.96, 22.23], [-3.61, -12.82, 22.57], [-5.05, -12.81, 23.55], [-5.15, -9.96, 23.99], [-3.7, -9.11, 24.5], [-4.96, -14.33, 24.47], [-5.17, -11.52, 24.63], [-0.59, -0.03, 24.74], [-2.18, -7.83, 7.13], [-6.53, -11.4, 6.96], [-6.53, -8.63, 7.07], [-7.98, -13.8, 7.26], [-6.53, -12.86, 7.66], [-6.53, -10.19, 8.03], [-2.18, -9.92, 8.98], [-6.53, -12.85, 9.42], [-7.98, -12.78, 10.36], [-2.18, -9.79, 10.72], [-6.53, -8.96, 11.16], [-7.98, -14.18, 11.38], [-2.18, -11.39, 11.38], [-6.53, -14.98, 11.87], [-7.98, -11.61, 13.11], [-6.53, -7.6, 13.59], [-6.53, -12.42, 13.61], [-2.18, -10.03, 13.81], [-6.53, -9.19, 14.26], [-6.53, -13.82, 14.63], [-7.98, -13.79, 15.58], [-6.53, -9.0, 15.98], [-2.18, -8.97, 16.93], [-7.98, -13.6, 17.3], [-6.53, -12.77, 17.75], [-2.18, -10.37, 17.95], [-7.98, -15.19, 17.97], [-6.53, -11.18, 18.45], [-2.18, -7.81, 19.69], [-6.54, -11.38, 20.18], [-6.53, -8.62, 20.2], [-7.98, -13.82, 20.38], [-6.52, -12.99, 20.85], [-6.55, -10.01, 21.25], [-2.2, -9.96, 22.22], [-6.5, -12.82, 22.56], [-7.95, -12.8, 23.53], [-2.24, -9.96, 23.97], [-6.61, -9.07, 24.52], [-7.89, -14.34, 24.33], [-2.26, -11.51, 24.62], [-6.46, -15.1, 25.08], [-4.02, -10.7, 36.31], [-2.53, -13.2, 36.16], [-6.92, -10.75, 36.16], [-5.51, -13.21, 36.16], [-4.02, -14.08, 33.93], [-5.45, -11.54, 33.91], [-6.93, -14.11, 33.91], [-2.59, -11.54, 33.91], [-6.92, -12.39, 31.58], [-2.57, -9.86, 31.59], [-4.02, -12.39, 31.58], [-5.47, -9.86, 31.58], [-4.0, -10.7, 29.22], [-2.59, -13.21, 29.35], [-6.91, -10.8, 29.3], [-5.52, -13.24, 29.34], [-4.11, -13.83, 27.11], [-5.48, -11.61, 26.7], [-3.9, -9.08, 26.81], [-2.36, -11.64, 26.74], [-1.12, -5.64, 36.31], [-5.43, -8.14, 36.16], [-4.02, -5.69, 36.16], [-2.61, -8.15, 36.16], [-6.92, -9.02, 33.93], [-2.55, -6.47, 33.91], [-4.02, -9.05, 33.91], [-5.5, -6.47, 33.91], [-4.02, -7.33, 31.58], [-5.47, -4.8, 31.59], [-6.92, -7.33, 31.58], [-2.57, -4.8, 31.58], [-1.08, -5.6, 29.18], [-5.42, -8.15, 29.24], [-3.98, -5.61, 29.16], [-2.54, -8.15, 29.24], [-6.84, -9.25, 27.12], [-2.43, -6.63, 26.82], [-1.14, -3.73, 26.8], [-5.36, -6.7, 26.87], [-4.02, -0.57, 36.31], [-2.53, -3.07, 36.16], [-1.12, -0.62, 36.16], [-5.51, -3.08, 36.16], [-4.02, -3.95, 33.93], [-5.45, -1.41, 33.91], [-1.12, -3.98, 33.91], [-2.59, -1.41, 33.91], [-1.12, -2.27, 31.58], [-5.47, -14.93, 31.59], [-4.02, -2.26, 31.58], [-8.38, -14.93, 31.58], [-4.09, -0.64, 29.24], [-2.59, -3.16, 29.19], [-1.18, -0.57, 29.25], [-5.48, -3.15, 29.13], [-3.93, -3.95, 26.6], [-5.75, -1.18, 26.81], [-6.97, -14.02, 27.09], [-2.64, -1.3, 26.94]], "largest_force_eV_per_A": 0.043}, "notes_on_the_results": {"warnings": ["The slab of Si₃N₄ carries a field, by which its levels are put 0.26 eV higher at the interface than in its middle. The values are less sure for that.", "Alone, the slab of Si₃N₄ has states deep in its gap, as a face that isn't fully reconstructed does. Its bare levels, the dipole and the work may therefore be far from a real surface's, and so may the line-up where the crystals hardly bond."]}, "run_times": ["structure search with the learned potential PET-MAD and D3 (228 atoms): 906 s on 16 vCPUs (AMD EPYC).", "r²SCAN+rVV10 potentials and edges of a bulk crystal in our DFT code (14 atoms): 7 s on 16 vCPUs (AMD EPYC).", "HSE06 band edges of a bulk crystal in our DFT code (14 atoms): 12 s on 16 vCPUs (AMD EPYC).", "r²SCAN+rVV10 relaxation of a slab in our DFT code, 3 runs (60 to 228 atoms): 73 to 1,655 s each on 16 vCPUs (AMD EPYC).", "r²SCAN+rVV10 single point of a slab in our DFT code, 3 runs (60 to 228 atoms): 56 to 382 s each on 16 vCPUs (AMD EPYC)."]}